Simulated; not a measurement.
{"formula": "NbV3Ru4", "space_group": "P4/mmm", "property": "phonon-limited electrical resistivity", "method": {"name": "An attempt at harmonic phonons and their coupling to the electrons by linear response in r²SCAN, without spin–orbit coupling, and then at the Boltzmann equation, whose result our own script scales to the converged plasma energy", "program": "dft", "known_error": "In our tests it gave 0.35 to 1.6 times the measured resistivities of 37 compounds, and typically 0.85 times."}, "notes": ["Nb and V are ordered here on sites with like surroundings, over which a real sample may mix them at random. The resistivity is the ordered model's. Scattering by disorder is left out, and can far outweigh the phonons', so the disordered alloy's may be many times higher.", "The DFT code relaxed the crystal again in r²SCAN, where its volume is the same. Linear response gave its harmonic phonons and their coupling to the electrons, on a mesh that stands for a supercell 12 Å wide. The electrons' smearing of 0.4 eV, with which the phonons were calculated, can hide a weak charge-density wave. For the sums over the Fermi surface, the phonons and their coupling were interpolated onto a much denser mesh.", "The remaining notes are on the crystal's structure and ground state.", "r²SCAN can give a metal moments that are too large, or that the real one lacks, and can choose the wrong order."], "caution": "Some of these results are doubtful; see the notes after them.", "values": {"resistivity_300K_microohm_cm": null}, "structure": {"cell": {"a": 2.946, "c": 12.925}, "sites": [["Nb", "1a", 0, 0, 0], ["V", "1b", 0, 0, 0.5], ["V", "2g", 0, 0, 0.2595], ["Ru", "2h", 0.5, 0.5, 0.1554], ["Ru", "2h", 0.5, 0.5, 0.3829]], "relaxed_in": "r²SCAN", "starting_structure": "a guess, made by putting other elements into another crystal's structure, and relaxing or resizing it with learned potentials"}, "ground_state": {"method": "r²SCAN", "program": "dft", "energy_above_hull_meV_per_atom": 10, "magnetic_order": "antiferromagnetic", "kind_of_order_is_decided_in_this_method": false}, "notes_on_the_results": {"notes": ["No value is given. The ground state has moments, which a run in PBEsol didn't keep, and this calculation is of the crystal without them.", "The run's numbers follow all the same. They may be far off.", "By the Boltzmann equation, phonons give a perfect crystal 47.1 μΩ cm at 300 K, as the inverse of its mean conductivity. It is 34.8 in the plane of a and b, and 163 along c.", "Carriers, in r²SCAN: a plasma energy of 4.41 eV, 0.89 states per eV per atom at the Fermi level, and a root mean square speed of 0.34 × 10⁶ m/s. The plasma energy is a root mean square over directions. It is 5.16 in the plane of a and b, and 2.25 along c.", "Scattering: λ = 0.86, and λ_tr = 0.86 with each collision counted by how much it turns the current. Half of λ_tr comes from phonons under 17.9 meV. The lifetime, by Drude's formula, is 5.33 fs.", "In μΩ cm, the resistivity is 1207 λ_tr over the square of the plasma energy in eV, times 0.95 for how fully 300 K excites the phonons, and times 0.93 for the rest: the current favours the states that scatter least, and the bands change within kT of the Fermi level. With only the temperature and the phonons' excitation changed, as in Ziman's formula, it rises by 0.366% per K at 300 K, and falls to 6.91 μΩ cm at 77 K, where that formula errs high. Half of the resistivity at 77 K comes from phonons under 15.9 meV.", "The mean free path, weighted by the current, is 3.42 nm. A square wire 8 nm wide along a, the best of three directions at right angles, would have 43.2 μΩ cm, if its walls scatter every electron diffusely. Wires in other directions may differ: in our two tests on cubic metals, they gave up to 7% more in NiAl, and about twice as much in ReO₃.", "By Drude's formula, the resistivity is scaled from the plasma energy on the Fermi surface's mesh to the converged one. The mean free path isn't scaled, and its change with the mesh isn't given. With an eighth of the points on the mesh for the Fermi surface, the resistivity comes out within 1%, and the wire's differs by under 1%. The full mesh's density of states is within 3% of the converged one. The phonons' own mesh wasn't refined. At q = (0, 0, 0.5), q = (0.5, 0, 0.5) and q = (0.5, 0.5, 0.5) in the reciprocal axes of the cell that is given, where a distortion would double the primitive cell, the phonons are merely interpolated, so an instability there could be missed.", "The remaining notes are on the crystal's structure and ground state.", "The magnetic order is undecided, since the lowest states are too close to rank with confidence."]}, "run_times": {"this_property": ["r²SCAN single point, 2 runs (8 atoms): 5 s (98 k-points) and 19 s (864 k-points) on 4 vCPUs (Intel Xeon).", "r²SCAN relaxation (8 atoms, 324 k-points, 5 steps): 20 s on 4 vCPUs (Intel Xeon).", "r²SCAN DFPT electron–phonon coupling with its ground state, Boltzmann resistivity and Eliashberg equations (8 atoms, 432 k-points, 16-point q-mesh, 8,192-point fine k- and q-mesh): 9.4 min on 60 vCPUs (Intel Xeon).", "Together these used 9.4 vCPU-hours."]}}